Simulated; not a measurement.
{"title": "Ordered monolayers of R–Si(OH)₃ (R = ethyl) on β-Si₃N₄(0001) with 6.0 OH and 6.0 NH per nm²", "method": "Plane-wave PAW DFT in VASP 6.6.1, at 0 K with no vibrations. rev-vdW-DF2 relaxed the structures, and r²SCAN+rVV10, optB88-vdW and BEEF-vdW are single points on those. The three vdW-DFs use VASP's recommended PAW datasets at 500 eV, and r²SCAN+rVV10 harder ones at 600 eV. The single points have real-space projectors, a dipole correction and on a metal a finer mesh of k-points than the relaxations. Smearing is Gaussian, of 0.15 eV on a metal and otherwise 0.03, and energies are extrapolated to none. At each density, rigid molecules with extended chains were packed from random starts, the learned potential PET-MAD-S with D3 relaxed and varied the best of those, and DFT relaxed the lowest few. The free molecule is the lowest of up to four conformers, with its chain extended.", "known_errors": "This kind of calculation missed our marks against measured monolayers, each of which was compared at its measured density, or else at the one with the lowest energy per molecule. For 33 layers the change of work function was off by 0.5 to 0.6 eV (69 to 87%, by the functional), mostly too negative, which is about as poor as guessing one value. Only 8 of those were measured from a clean face, and there rev-vdW-DF2 was off by 0.4 eV (56%). The tilts of 22 were off by 23° (109%), mostly too large. The thicknesses of 13 were off by 18%, and the densities of 18 by 19%, both mostly too small. The energies are unchecked. A second, harder search of 55 random layers found a packing over 0.1 eV lower for 3 of them, by up to 0.3 eV (16%). It moved their changes of work function, which depend strongly on the packing, by about 0.14 eV (12%) on average, and by up to 1.6 eV. Finer k-points moved 16 layers' energies by at most 0.02 eV (0.3% on average). The layer is a perfect crystal with at most three molecules in its cell, on a flat face. So small a cell can space the heads unevenly, which overstates a layer's crowding. A real layer has disordered chains, domains and pinholes, and may rebuild the face, as thiolates do on Cu, Ag and Au by binding adatoms. The search started from the stated form of the head, with acidic protons free to move, so another form may be lower. No barrier to forming the layer, or to its falling apart, was calculated. The energies leave out the entropy that a gas loses on binding, and any solvent, so they don't by themselves say which density forms. Its silanols aren't condensed with each other, as a real silane layer's partly are.", "face": {"name": "β-Si₃N₄(0001) with 6.0 OH and 6.0 NH per nm²", "made": "The slab was cut from the bulk crystal, with five atomic planes. Its lowest layers are held at the bulk's places, and their cut bonds are capped with H. Its top was annealed with the learned potential PET-MAD-S 1.6, and r²SCAN+rVV10 then chose among several forms. It keeps the lattice constants of r²SCAN+rVV10, and was relaxed again in each layer's own cell.", "caveat": "The crystal's own narrow channels run straight through the slab, to its held back. Its lowest empty level lies at its back.", "known_error": "The values are for the face as it was prepared, unless a doubt says otherwise."}, "molecule": {"formula": "C₂H₈O₃Si", "smiles": "O[Si](O)(O)CC", "R": "ethyl"}, "equation": "O–H* + R–Si(OH)₃ → O–Si(OH)₂R* + H₂O", "notation": "* marks what is on the face, and a negative energy is downhill from the clean face and the gas. A tilt is from the face's normal, and the thickness runs from the clean face's highest atom to each molecule's highest, both other than H, and is averaged over the cell's molecules. The change of work function is that of the vacuum level over the face, against that under the slab. It leaves out band bending.", "layers": [{"molecules_per_nm²": 4.0, "area_per_molecule_Å²": 25.0, "molecules_in_the_cell": 2, "k_points": "3×3", "energy_per_area_in_rev-vdW-DF2_eV_per_nm²": -2.6, "thickness_Å": 4.1, "each_molecule's_bonds_to_the_face_Å": ["Si–O 1.64", "Si–O 1.66"], "packings_relaxed_with_the_potential": 80, "DFT's_other_packings_above_it_eV_per_molecule": [0.05, 0.08]}, {"molecules_per_nm²": 2.0, "area_per_molecule_Å²": 50.0, "molecules_in_the_cell": 1, "k_points": "3×3", "energy_per_area_in_rev-vdW-DF2_eV_per_nm²": -1.6, "thickness_Å": 2.7, "each_molecule's_bonds_to_the_face_Å": ["Si–O 1.66"], "packings_relaxed_with_the_potential": 76, "DFT's_other_packings_above_it_eV_per_molecule": [0.08, 0.09]}], "between_the_densities": {"molecules_per_nm²_with_the_lowest_energy_per_molecule": {"rev-vdW-DF2": 2.0, "r²SCAN+rVV10": 2.0, "optB88-vdW": 2.0, "BEEF-vdW": 2.0}, "one_density_is_within_0.05_eV_of_the_lowest_in_every_method": true, "note": "An added molecule's energy is a small difference between two layers, which magnifies their errors several times."}, "structure_of_one_layer": {"molecules_per_nm²": 4.0, "cell_Å": [[6.579, 3.798, 0.0], [-6.579, 3.798, 0.0], [0.0, 0.0, 30.0]], "atoms_Å": ["Si 1.52 2.21 2.20 held", "H 1.97 1.46 1.00 held", "Si 3.91 4.01 2.20 held", "H 4.33 4.77 1.00 held", "Si 1.15 5.18 2.20 held", "H 0.28 5.16 1.00 held", "N 2.19 3.80 2.20 held", "N -0.20 2.39 2.20 held", "H -0.66 2.73 1.36 held", "N -1.97 6.22 2.20 held", "H -2.03 5.66 1.36 held", "N -4.41 2.78 2.20 held", "H -3.89 3.00 1.36 held", "Si -1.52 5.39 3.65 held", "Si -3.91 3.59 3.65 held", "Si -1.15 2.42 3.65 held", "N -2.19 3.80 3.65 held", "N 0.20 5.20 3.65 held", "N 1.97 1.37 3.65 held", "N 4.41 4.82 3.65 held", "Si 1.51 2.20 5.11", "Si 3.91 4.01 5.12", "Si 1.15 5.18 5.11", "N 2.19 3.79 5.13", "N -0.22 2.39 5.11", "N -1.95 6.22 5.11", "N -4.39 2.78 5.10", "Si -1.50 5.41 6.60", "Si -3.90 3.58 6.58", "Si -1.15 2.41 6.59", "N -2.18 3.81 6.70", "N 0.22 5.18 6.58", "N 1.98 1.37 6.55", "N 4.37 4.84 6.58", "Si 1.55 2.18 8.01", "Si 3.88 4.06 8.05", "Si 1.14 5.15 8.05", "N 2.18 3.76 8.17", "N -0.15 2.35 7.98", "H -0.55 2.86 8.79", "N -1.94 6.33 7.98", "H -1.98 5.78 8.85", "N -4.42 2.71 7.96", "H -3.82 2.87 8.76", "O 2.01 1.28 9.35", "O 4.16 4.90 9.46", "O 0.30 5.12 9.48", "H -0.03 5.99 9.82", "Si -1.41 1.15 10.75", "O -0.16 0.10 10.45", "O -0.92 2.75 10.83", "C -2.15 0.72 12.40", "C -1.30 1.20 13.59", "H 0.53 0.43 9.82", "H -0.00 2.93 11.14", "H -3.16 1.16 12.47", "H -2.30 -0.37 12.46", "H -1.81 1.01 14.55", "H -0.34 0.66 13.64", "H -1.07 2.27 13.54", "Si -3.96 5.37 10.87", "O -2.31 5.48 10.73", "O -4.65 6.81 11.34", "C -4.29 4.06 12.14", "C -3.51 4.31 13.44", "H -1.80 4.64 10.79", "H -4.63 7.53 10.66", "H -5.37 3.97 12.34", "H -4.00 3.09 11.69", "H -3.83 5.25 13.92", "H -3.69 3.49 14.17", "H -2.43 4.37 13.27"]}, "run_times": ["rev-vdW-DF2 relaxation of a molecule in VASP, with the learned potential PET-MAD-S choosing the steps, 2 runs (14 atoms): 258 to 2,237 s each on 32 vCPUs (AMD EPYC, Intel Xeon).", "single points of a molecule in VASP, in rev-vdW-DF2, optB88-vdW, BEEF-vdW (14 atoms): 453 s on 32 vCPUs (AMD EPYC).", "single points of a molecule in VASP, in r²SCAN+rVV10 (14 atoms): 274 s on 32 vCPUs (AMD EPYC).", "rev-vdW-DF2 relaxation of a molecule in VASP, with the learned potential PET-MAD-S choosing the steps (3 atoms): 206 s on 8 vCPUs (AMD EPYC).", "single points of a molecule in VASP, in rev-vdW-DF2, optB88-vdW, BEEF-vdW (3 atoms): 410 s on 8 vCPUs (AMD EPYC).", "single points of a molecule in VASP, in r²SCAN+rVV10 (3 atoms): 295 s on 8 vCPUs (AMD EPYC).", "search over packings with the learned potential PET-MAD-S and D3 (72 atoms): 902 s on 32 vCPUs (AMD EPYC).", "rev-vdW-DF2 relaxation in VASP, with the learned potential PET-MAD-S choosing the steps, 6 runs (61 to 72 atoms): 195 to 358 s each on 32 vCPUs (AMD EPYC, Intel Xeon).", "rev-vdW-DF2 relaxation in VASP, with the learned potential PET-MAD-S choosing the steps, 3 runs (50 atoms): 399 to 599 s each on 16 vCPUs (AMD EPYC).", "single points in VASP, in rev-vdW-DF2, optB88-vdW, BEEF-vdW, 2 runs (61 to 72 atoms): 254 to 317 s each on 32 vCPUs (AMD EPYC).", "single points in VASP, in r²SCAN+rVV10, 3 runs (50 to 72 atoms): 235 to 410 s each on 32 vCPUs (AMD EPYC).", "single points in VASP, in rev-vdW-DF2, with spin, 2 runs (61 to 72 atoms): 219 to 332 s each on 32 vCPUs (AMD EPYC).", "single points in VASP, in rev-vdW-DF2, optB88-vdW, BEEF-vdW (50 atoms): 456 s on 16 vCPUs (AMD EPYC).", "search over packings with the learned potential PET-MAD-S and D3 (61 atoms): 709 s on 16 vCPUs (AMD EPYC)."]}